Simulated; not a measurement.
{"formula": "BiMoO4F", "space_group": "P2_1/c", "property": "Bader charges", "method": {"name": "r²SCAN, with Bader's analysis of the density", "program": "our DFT code", "known_error": "In our tests on over 100 crystals, our DFT code's and VASP's mean charges of an element differed by 0.01 e in the median, and by about 0.3 e at most, in perchlorates, where our DFT code's match a calculation with all the electrons."}, "notes": ["Sites are numbered by element in the order of the structure's list, and are given only where an element's atoms differ by 0.05 e or more.", "A Bader charge is not an oxidation state: in a salt it's usually smaller, and in an alloy it also counts how the atoms share the space.", "Our own script averages the atoms' charges, and gives any maximum of the density on a bond between two like atoms of a non-metal or metalloid to those atoms.", "The values leave out spin–orbit coupling.", "The remaining notes are on the crystal's structure and ground state.", "With spin–orbit coupling a gap in r²SCAN is usually too narrow, so it needn't be nearer the real one than the gap without."], "values": {"mean_charges_e": {"Bi": 2.21, "Mo": 2.75, "O": -1.05, "F": -0.76}, "charges_of_unlike_sites_e": {"O1": -1.1, "O2": -0.99, "O3": -1.02, "O4": -1.08}, "mean_basin_volumes_Å3": {"Bi": 16.4, "Mo": 10.6, "O": 15.9, "F": 14.8}}, "structure": {"cell": {"a": 5.309, "b": 12.656, "c": 6.876, "beta": 113.35}, "sites": [["Bi", "4e", 0.1326, 0.0584, 0.3005], ["Mo", "4e", 0.4283, 0.1441, 0.8711], ["O", "4e", 0.2033, 0.0662, 0.9518], ["O", "4e", 0.2584, 0.6557, 0.4125], ["O", "4e", 0.3016, 0.2282, 0.2918], ["O", "4e", 0.4874, 0.076, 0.6647], ["F", "4e", 0.0696, 0.5976, 0.9823]], "relaxed_in": "r²SCAN", "starting_structure": "a guess, made by putting other elements into another crystal's structure, and relaxing or resizing it with learned potentials"}, "ground_state": {"method": "r²SCAN", "program": "our DFT code", "energy_above_hull_meV_per_atom": 0, "magnetic_order": "none"}, "notes_on_the_results": {"notes": ["The remaining notes are on the crystal's structure and ground state.", "Without spin–orbit coupling, a wide gap in r²SCAN of an oxide of Bi is typically within about 10% of the measured edge of absorption."]}, "run_times": {"this_property": ["Our DFT code, r²SCAN single point with Bader charges (28 atoms, 96 k-points): 19 s on 16 vCPUs (AMD EPYC)."]}}